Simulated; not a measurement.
{"formula": "Gd2ThP3", "space_group": "Immm", "property": "orbital make-up of the electronic states", "method": {"name": "r²SCAN, with Löwdin's projections of the states", "program": "our DFT code", "known_error": "In our tests on 61 crystals, our DFT code and VASP agreed within 0.05 eV on a centre and 1 point on a share nine times in ten, but another choice of orbitals often changes a share by 10 to 60% of itself, and typically moves a centre by 0.1 eV, or by 0.3 for an early metal's d and 0.7 for a metal's p."}, "notes": ["Our DFT code projects the states on free atoms' orbitals, made orthogonal by Löwdin's method, and our own script averages over energy, so counts and shares are approximate.", "A shell's centre is the mean energy of the middle 80% of its filled states, over all its element's atoms, and its marks are the means around their 10% and 90% points. Its count includes its share of the bonds, so a formally empty shell has one too.", "r²SCAN puts Gd's filled 4f states about 3 eV too high, and its empty ones too low.", "Energies are from the Fermi level, and states are counted down to −12 eV, or −17 for Gd 5d, Th 6d and P 3p. A shell may have gaps between its marks, so its centre is a mean and needn't be a level. Weight in a distant band can pull a mark far out, and the centre too.", "Densities of states are of both spins, and are converged to about 5%, except beside narrow peaks and in dips. Those at the Fermi level are averaged over about 0.1 eV, so beside a steep edge they take in its tail.", "The rest of the states lies in shells that aren't named, such as most elements' outer s, or in no orbital, as between the atoms. Most metals' empty p shells aren't projected on, so their neighbours' counts and shares take in part of that weight.", "The d shells of Gd and Th are wide enough to take in part of the neighbours' states, so their weight in the filled states and at the Fermi level can be too high.", "The f shell of Th is empty in the free atom, so its count is mixed in from other states, and its weight in the filled states and at the Fermi level depends much on the projection.", "These states are calculated without spin–orbit coupling, which would split Gd 4f, Th 5f and Th 6d.", "The remaining notes are on the crystal's structure and ground state.", "r²SCAN can choose the wrong magnetic order in a metal."], "values": {"filled_shells": {"Gd 5d": {"electrons_per_atom": 2.0, "centre_eV": null, "lower_mark_eV": null, "upper_mark_eV": -1.1}, "Gd 4f": {"electrons_per_atom": 7.1, "centre_eV": -5.5, "lower_mark_eV": -5.5, "upper_mark_eV": -5.5}, "Th 6d": {"electrons_per_atom": 2.6, "centre_eV": null, "lower_mark_eV": null, "upper_mark_eV": -1.2}, "Th 5f": {"electrons_per_atom": 0.5, "centre_eV": -2.24, "lower_mark_eV": -5.6, "upper_mark_eV": -0.6}, "P 3p": {"electrons_per_atom": 3.8, "centre_eV": -2.88, "lower_mark_eV": -4.2, "upper_mark_eV": -1.9}}, "states_at_the_fermi_level_per_eV_per_atom": 0.28, "mean_states_per_eV_per_atom_in_ranges_from_the_fermi_level": {"−1.5 to 0 eV": 0.13, "−0.3 to 0 eV": 0.24, "0 to 0.3 eV": 0.33, "0 to 1.5 eV": 0.77}, "shares_at_the_fermi_level_percent": {"Gd 5d": 43, "Th 6d": 24, "P 3p": 13, "Th 5f": 11, "Gd 4f": 5, "the rest": 4}, "states_at_the_fermi_level_per_eV_per_atom_of_its_element": {"Gd 5d": 0.36, "Gd 4f": 0.039, "Th 6d": 0.4, "Th 5f": 0.17, "P 3p": 0.072}}, "structure": {"cell": {"a": 4.098, "b": 5.79, "c": 12.261}, "sites": [["Gd", "4i", 0, 0, 0.3331], ["Th", "2a", 0, 0, 0], ["P", "2d", 0.5, 0, 0.5], ["P", "4j", 0.5, 0, 0.1682]], "relaxed_in": "r²SCAN", "starting_structure": "a guess, made by putting other elements into another crystal's structure, and relaxing or resizing it with learned potentials"}, "ground_state": {"method": "r²SCAN", "program": "our DFT code", "energy_above_hull_meV_per_atom": 0, "magnetic_order": "antiferromagnetic"}, "notes_on_the_results": {"notes": ["Part of Gd 5d lies far down, among the s bands, which pull its lower mark down to −9.2 eV, and can pull its centre too, which comes out at −3.29 eV, so neither is given as a value.", "Part of Th 6d lies far down, among the s bands, which pull its lower mark down to −9.7 eV, and can pull its centre too, which comes out at −3.62 eV, so neither is given as a value.", "Within 1.5 eV of the Fermi level the density of states, per eV and atom and averaged over about 0.1 eV, is highest (5.11) at the upper end of that range. Within 1.5 eV of the Fermi level it is lowest (0.039) at −1.10 eV."]}, "run_times": {"this_property": ["Our DFT code, r²SCAN single point with density of states (12 atoms, 9×9×9 k-mesh, 17×17×17 k-mesh for the density of states, spin-polarised): 6.0 min on 16 vCPUs (Intel Xeon)."]}}